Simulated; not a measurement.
{"title": "Br dissolved in OsAl, between its sites and at its vacancies", "series": ["Br in intermetallic compounds, at vacancies", "Br in intermetallic compounds, between the sites", "Light impurities in OsAl, at Al vacancies", "Light impurities in OsAl, at Os vacancies", "Light impurities in OsAl, between the sites"], "method": "Plane-wave PAW DFT in VASP 6.6.1, in a neutral periodic cell of the ideal crystal, of fixed size, with no spin–orbit coupling. The supercells have no spin, though PBEsol tested the guest's main structures for a moment. The learned potentials PET-MAD-S 1.6 and PET-OMat-S 1.0 proposed structures and shaped the optimiser's steps, and give none of the values. r²SCAN relaxed them with quicker settings: a coarse 2×2×2 k-mesh, a smearing of 0.2 eV, a cutoff of 400 eV, and softer PAW datasets, some with fewer semicore shells. Those also gave the guest's force constants, by central differences with the host held still. Its final energies are single points at 500 eV, with the recommended or harder datasets, on a 5×5×5 mesh in the coarse mesh's density (Harris's energy), extrapolated from a smearing of 0.1 eV to none. For those each structure was given any symmetry that it had within 0.1 Å, and stretched to those datasets' lattice, which was relaxed at 800 eV. r²SCAN+rVV10, PBEsol and RPBE gave single points at those structures on the coarse mesh, stretched to each one's own lattice (for r²SCAN+rVV10 only to first order, by the pressure), and take r²SCAN's correction for the mesh and its force constants. Each relaxed its own gases and elements.", "search": "Each potential relaxed the guest from starts all over the crystal and within 2.8 Å of each vacancy, and shook the lowest forms. Forms with a neighbour of another element in the vacancy, and the guest at that neighbour's site, were also sought. r²SCAN screened the unlike low ones by single points, and relaxed the likeliest. A lower form can be missed, and the guest meets no other defect or guest. Twenty random cases were searched again, harder and from another seed but with the same potentials. They gave no lower interstitial, and one trap that was 0.04 eV lower. ", "definitions": "A solution energy is that of putting one guest atom in the crystal, in the lowest form found, and is positive where that costs energy. It's static unless it has the zero-point energies, of the guest and the gas alone. At a vacancy the guest may take the empty site or lie beside it, and the removed atom joins its own pure element (face-centred cubic Al; hexagonal close-packed Os), so those energies are lower in a crystal that is poor in that element, and the sites are not for one equilibrium. A binding energy is that gained when an interstitial guest meets a vacancy that is already there. A solubility is the guests per host atom in equilibrium with 1 bar of each named gas, for an ideal gas and guests that don't meet. Above about −2 it only says how far the guest's activity must fall for the solution to be dilute, and any compound that the guest forms with the host would cap it. Values at a temperature count the guest's own harmonic vibrations and its equivalent places, but not the host's vibrations, expansion, melting or changes of phase, which can be worth a decade or two. A relaxation volume is the defect's swelling of the crystal at a fixed shape: the rise in the cell's pressure times its volume, over the bulk modulus for an even scaling of the perfect crystal. A free crystal's can differ much where the crystal is anisotropic or its atoms shift under pressure, and a small one even in sign. The strain energy is roughly what the even swelling would release, and hasn't been taken off.", "known_errors": "We found no sound measurement for this sort of guest and host, so these values are unchecked. In tests, a still finer mesh moved solution and binding energies by up to 0.07 eV (6%) in eight cases, harder datasets at 600 eV by up to 0.04 eV (1%) in six, and a self-consistent density moved five solution energies by up to 0.03 eV (1%). Seventeen metals' vacancies were within 3% of a second program's. The fine mesh's own correction can be 0.6 eV (20 to 60%), so the other methods, which borrow it, aren't wholly independent. The cell's size wasn't tested. Relaxation volumes come from the coarse mesh, and were up to 12% off for five interstitials, and probably about 20% for copper's vacancy, though one doubtful test gave 50%.", "doubts": ["Some of these results are doubtful; see the notes after them."], "host": {"name": "OsAl", "structure": "CsCl type", "space_group": "Pm-3m (221)", "r²SCAN lattice constants, Å": [2.998, 2.998, 2.998], "r²SCAN bulk modulus, under a uniform stretch with no relaxation, GPa": 260, "supercell": "108 sites, about 13 Å or more from their images", "formation energy, eV per atom": {"r²SCAN": -0.48, "r²SCAN+rVV10": -0.46, "PBEsol": -0.37, "RPBE": -0.39}, "r²SCAN mean Bader charges, e": {"Os": -2.2, "Al": 2.2}}, "forms": {"as an interstitial": {"solution energy, eV": {"from Br₂ gas": {"static": {"r²SCAN": 8.31, "r²SCAN+rVV10": 8.16, "PBEsol": 7.77, "RPBE": 8.2}, "with zero-point energies": {"r²SCAN": 8.35, "r²SCAN+rVV10": 8.2, "PBEsol": 7.81, "RPBE": 8.24}}, "from HBr, leaving H₂": {"static": {"r²SCAN": 8.85, "r²SCAN+rVV10": 8.69, "PBEsol": 8.3, "RPBE": 8.68}, "with zero-point energies": {"r²SCAN": 8.87, "r²SCAN+rVV10": 8.71, "PBEsol": 8.32, "RPBE": 8.7}}}, "agreement": "r²SCAN, r²SCAN+rVV10, PBEsol and RPBE put the static solution energy from Br₂ gas from 7.77 to 8.31 eV, a spread of 6% of r²SCAN's value.", "log₁₀ of the solubility in this form": {"under Br₂": {"100 °C": {"r²SCAN": -117.8, "r²SCAN+rVV10": -115.7, "PBEsol": -110.5, "RPBE": -116.3}, "400 °C": {"r²SCAN": -67.5, "r²SCAN+rVV10": -66.4, "PBEsol": -63.5, "RPBE": -66.7}, "800 °C": {"r²SCAN": -44.2, "r²SCAN+rVV10": -43.5, "PBEsol": -41.7, "RPBE": -43.7}}, "under HBr and H₂": {"100 °C": {"r²SCAN": -125.5, "r²SCAN+rVV10": -123.3, "PBEsol": -118.0, "RPBE": -123.2}, "400 °C": {"r²SCAN": -72.0, "r²SCAN+rVV10": -70.8, "PBEsol": -67.9, "RPBE": -70.7}, "800 °C": {"r²SCAN": -47.1, "r²SCAN+rVV10": -46.4, "PBEsol": -44.5, "RPBE": -46.3}}}, "r²SCAN's lowest form": {"form": "The guest lies 1.5 Å from the nearest site, which is one of Al.", "guest's nearest atoms' distances, Å": {"Al": [2.2, 2.2], "Os": [2.36, 2.36, 2.36, 2.36]}, "guest's Bader charge, e": -0.76, "guest's Bader volume, Å³": 15.2, "quanta of the guest's vibrations, meV": [33, 33, 35], "relaxation volume, Å³": 27.5, "strain energy of the fixed cell, eV": 0.42, "atoms around the guest (x y z from it, Å)": "Al 0.00 2.20 0.00; Al 0.00 -2.20 0.00; Os -1.67 0.00 1.67; Os 1.67 0.00 -1.67; Os -1.67 0.00 -1.67; Os 1.67 0.00 1.67; Al 0.00 -1.57 3.01; Al -3.01 -1.57 0.00; Al 0.00 1.57 -3.01; Al 3.01 1.57 0.00; Al 0.00 -1.57 -3.01; Al 3.01 -1.57 0.00; Al 0.00 1.57 3.01; Al -3.01 1.57 0.00"}}, "at the Al vacancy": {"lone vacancy's formation energy, eV": {"r²SCAN": 3.21, "r²SCAN+rVV10": 3.31, "PBEsol": 3.08, "RPBE": 2.86}, "solution energy, with the making of the vacancy, eV": {"from Br₂ gas": {"static": {"r²SCAN": 5.62, "r²SCAN+rVV10": 5.37, "PBEsol": 4.62, "RPBE": 5.43}, "with zero-point energies": {"r²SCAN": 5.63, "r²SCAN+rVV10": 5.39, "PBEsol": 4.64, "RPBE": 5.44}}, "from HBr, leaving H₂": {"static": {"r²SCAN": 6.16, "r²SCAN+rVV10": 5.91, "PBEsol": 5.16, "RPBE": 5.9}, "with zero-point energies": {"r²SCAN": 6.16, "r²SCAN+rVV10": 5.9, "PBEsol": 5.15, "RPBE": 5.9}}}, "binding energy, eV": {"static": {"r²SCAN": 5.9, "r²SCAN+rVV10": 6.09, "PBEsol": 6.22, "RPBE": 5.63}, "with zero-point energies": {"r²SCAN": 5.93, "r²SCAN+rVV10": 6.12, "PBEsol": 6.25, "RPBE": 5.66}}, "agreement": "r²SCAN, r²SCAN+rVV10, PBEsol and RPBE put the static binding energy from 5.63 to 6.22 eV, a spread of 10% of r²SCAN's value.", "log₁₀ of the vacancies per host atom that would trap half of the guests": {"100 °C": {"r²SCAN": -79.6, "r²SCAN+rVV10": -82.2, "PBEsol": -84.0, "RPBE": -76.0}, "400 °C": {"r²SCAN": -44.1, "r²SCAN+rVV10": -45.5, "PBEsol": -46.5, "RPBE": -42.1}, "800 °C": {"r²SCAN": -27.6, "r²SCAN+rVV10": -28.5, "PBEsol": -29.2, "RPBE": -26.4}}, "the lone vacancy, in r²SCAN": "Its lowest form found isn't the plain one. Site with no atom of its own within 0.7 Å: Os (2.6 Å from the emptied site). An atom of Os (0.3 Å from the emptied site) stands on a site of Al.", "in r²SCAN": {"form": "The guest is on a site of Al, 0.0 Å from its centre.", "guest's nearest atoms' distances, Å": {"Os": [2.6, 2.6, 2.6, 2.6, 2.6, 2.6, 2.6, 2.6], "Al": [3.07, 3.07, 3.07, 3.07, 3.07, 3.07]}, "guest's Bader charge, e": -0.16, "guest's Bader volume, Å³": 13.7, "quanta of the guest's vibrations, meV": [15, 15, 15], "relaxation volume, Å³": 4.2, "strain energy of the fixed cell, eV": 0.01, "atoms around the guest (x y z from it, Å)": "Os 1.50 -1.50 -1.50; Os -1.50 1.50 -1.50; Os 1.50 1.50 1.50; Os -1.50 -1.50 -1.50; Os 1.50 -1.50 1.50; Os -1.50 1.50 1.50; Os -1.50 -1.50 1.50; Os 1.50 1.50 -1.50; Al 0.00 -3.07 0.00; Al 0.00 0.00 3.07; Al -3.07 0.00 0.00; Al 0.00 0.00 -3.07; Al 3.07 0.00 0.00; Al 0.00 3.07 0.00"}}, "at the Os vacancy": {"lone vacancy's formation energy, eV": {"r²SCAN": 1.54, "r²SCAN+rVV10": 1.63, "PBEsol": 1.43, "RPBE": 1.3}, "solution energy, with the making of the vacancy, eV": {"from Br₂ gas": {"static": {"r²SCAN": 3.73, "r²SCAN+rVV10": 3.54, "PBEsol": 3.19, "RPBE": 3.78}, "with zero-point energies": {"r²SCAN": 3.74, "r²SCAN+rVV10": 3.55, "PBEsol": 3.2, "RPBE": 3.79}}, "from HBr, leaving H₂": {"static": {"r²SCAN": 4.27, "r²SCAN+rVV10": 4.07, "PBEsol": 3.72, "RPBE": 4.26}, "with zero-point energies": {"r²SCAN": 4.26, "r²SCAN+rVV10": 4.06, "PBEsol": 3.71, "RPBE": 4.26}}}, "binding energy, eV": {"static": {"r²SCAN": 6.12, "r²SCAN+rVV10": 6.25, "PBEsol": 6.01, "RPBE": 5.71}, "with zero-point energies": {"r²SCAN": 6.15, "r²SCAN+rVV10": 6.28, "PBEsol": 6.04, "RPBE": 5.74}}, "agreement": "r²SCAN, r²SCAN+rVV10, PBEsol and RPBE put the static binding energy from 5.71 to 6.25 eV, a spread of 9% of r²SCAN's value.", "log₁₀ of the vacancies per host atom that would trap half of the guests": {"100 °C": {"r²SCAN": -83.7, "r²SCAN+rVV10": -85.5, "PBEsol": -82.3, "RPBE": -78.3}, "400 °C": {"r²SCAN": -46.8, "r²SCAN+rVV10": -47.9, "PBEsol": -46.1, "RPBE": -43.8}, "800 °C": {"r²SCAN": -29.8, "r²SCAN+rVV10": -30.4, "PBEsol": -29.3, "RPBE": -27.9}}, "in r²SCAN": {"form": "The guest is on a site of Os, 0.0 Å from its centre.", "guest's nearest atoms' distances, Å": {"Al": [2.77, 2.77, 2.77, 2.77, 2.77, 2.77, 2.77, 2.77], "Os": [3.02, 3.02, 3.02, 3.02, 3.02, 3.02]}, "guest's Bader charge, e": -0.78, "guest's Bader volume, Å³": 19.4, "quanta of the guest's vibrations, meV": [13, 13, 13], "relaxation volume, Å³": 8.9, "strain energy of the fixed cell, eV": 0.04, "atoms around the guest (x y z from it, Å)": "Al -1.60 1.60 1.60; Al 1.60 -1.60 1.60; Al -1.60 -1.60 -1.60; Al -1.60 -1.60 1.60; Al 1.60 1.60 -1.60; Al 1.60 1.60 1.60; Al -1.60 1.60 -1.60; Al 1.60 -1.60 -1.60; Os 0.00 0.00 3.02; Os -3.02 0.00 0.00; Os 0.00 -3.02 0.00; Os 0.00 3.02 0.00; Os 0.00 0.00 -3.02; Os 3.02 0.00 0.00"}}}, "notes_on_the_results": {"doubts": ["The fixed cell holds 0.42 eV of strain with the lowest interstitial, and in a larger one its energy would probably be lower by half of that or more."]}, "run_times": ["a perfect crystal, relaxed in r²SCAN in VASP, 4 runs (1 to 2 atoms): 27 to 137 s each on 32 vCPUs (AMD EPYC).", "a perfect crystal, relaxed in PBEsol in VASP, 3 runs (1 to 2 atoms): 27 to 79 s each on 32 vCPUs (AMD EPYC).", "a perfect crystal, relaxed in RPBE in VASP, 3 runs (1 to 2 atoms): 27 to 114 s each on 32 vCPUs (AMD EPYC, Intel Xeon).", "a perfect crystal, relaxed in r²SCAN+rVV10 in VASP, 3 runs (1 to 2 atoms): 52 to 134 s each on 32 vCPUs (AMD EPYC, Intel Xeon).", "a reference gas, relaxed in r²SCAN in VASP, with its vibrations, 3 runs (2 atoms): 171 to 225 s each on 16 vCPUs (AMD EPYC).", "a reference gas, relaxed in PBEsol in VASP, with its vibrations, 3 runs (2 atoms): 78 to 195 s each on 16 vCPUs (AMD EPYC).", "a reference gas, relaxed in RPBE in VASP, with its vibrations, 3 runs (2 atoms): 80 to 177 s each on 16 vCPUs (AMD EPYC).", "a reference gas, relaxed in r²SCAN+rVV10 in VASP, with its vibrations, 3 runs (2 atoms): 389 to 766 s each on 16 vCPUs (AMD EPYC).", "single points in r²SCAN and r²SCAN+rVV10 in VASP, with Bader charges by critic2, and r²SCAN's levels on the fine mesh, 7 runs (107 to 109 atoms): 1,850 to 3,832 s each on 32 vCPUs (AMD EPYC, Intel Xeon).", "a PBEsol single point in VASP, on the coarse mesh, 7 runs (107 to 109 atoms): 424 to 809 s each on 16 vCPUs (AMD EPYC, Intel Xeon).", "a RPBE single point in VASP, on the coarse mesh, 7 runs (107 to 109 atoms): 427 to 640 s each on 16 vCPUs (AMD EPYC, Intel Xeon).", "a search for forms and paths with the learned potential PET-MAD-S 1.6, which only proposes structures (109 atoms): 804 s on 8 vCPUs (Intel Xeon).", "a search for forms and paths with the learned potential PET-OMat-S 1.0, which only proposes structures (109 atoms): 450 s on 8 vCPUs (Intel Xeon).", "the choice of the next runs, with any further paths from the learned potential PET-MAD-S 1.6, 5 runs: 2 to 4 s each on 4 vCPUs (AMD EPYC, Intel Xeon).", "a r²SCAN single point in VASP, to screen a proposed structure, 22 runs (107 to 109 atoms): 471 to 1,423 s each on 16 vCPUs (AMD EPYC, Intel Xeon).", "a r²SCAN relaxation in VASP, with the guest's force constants, 4 runs (108 to 109 atoms): 1,295 to 2,340 s each on 32 vCPUs (AMD EPYC).", "a r²SCAN search for a saddle in VASP, with the guest's force constants and a descent to its ends, 2 runs (109 atoms): 2,853 to 3,356 s each on 32 vCPUs (AMD EPYC, Intel Xeon).", "a r²SCAN search for a saddle in VASP, from an elastic band, with the guest's force constants and a descent to its ends, 2 runs (109 atoms): 5,931 to 16,546 s each on 32 vCPUs (AMD EPYC).", "PBEsol single points in VASP, with and without spin, 4 runs (108 to 109 atoms): 1,122 to 1,632 s each on 16 vCPUs (AMD EPYC).", "a search for single sites' forms with the learned potential PET-MAD-S 1.6, which only proposes structures, 2 runs (107 atoms): 229 to 394 s each on 4 vCPUs (AMD EPYC).", "a search for single sites' forms with the learned potential PET-OMat-S 1.0, which only proposes structures, 2 runs (107 atoms): 161 to 229 s each on 4 vCPUs (AMD EPYC).", "a r²SCAN relaxation in VASP, 2 runs (107 atoms): 870 to 976 s each on 32 vCPUs (AMD EPYC).", "a search for the guest's forms at a vacancy with the learned potential PET-MAD-S 1.6, which only proposes structures, 4 runs (108 atoms): 96 to 503 s each on 8 vCPUs (AMD EPYC, Intel Xeon).", "a search for the guest's forms at a vacancy with the learned potential PET-OMat-S 1.0, which only proposes structures, 2 runs (108 atoms): 86 to 192 s each on 8 vCPUs (Intel Xeon)."]}